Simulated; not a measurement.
{"formula": "Sc2At3", "space_group": "C2/m", "property": "orbital make-up of the electronic states", "method": {"name": "r²SCAN+rVV10, with Löwdin's projections of the states", "program": "our DFT code", "known_error": "In our tests on 61 crystals, our DFT code and VASP agreed within 0.05 eV on a centre and 1 point on a share nine times in ten, but another choice of orbitals often changes a share by 10 to 60% of itself, and typically moves a centre by 0.1 eV, or by 0.3 for an early metal's d and 0.7 for a metal's p."}, "notes": ["Our DFT code projects the states on free atoms' orbitals, made orthogonal by Löwdin's method, and our own script averages over energy, so counts and shares are approximate.", "A shell's centre is the mean energy of the middle 80% of its filled states, over all its element's atoms, and its marks are the means around their 10% and 90% points. Its count includes its share of the bonds, so a formally empty shell has one too.", "Energies are from the valence-band top, and states are counted down to −17 eV. A shell may have gaps between its marks, so its centre is a mean and needn't be a level. Weight in a distant band can pull a mark far out, and the centre too.", "The shares of the highest filled and the lowest empty state are means over any states that are degenerate with them. Those within 0.3 eV can differ, since a flatter band nearby can outweigh that state.", "The rest of the states lies in shells that aren't named, such as most elements' outer s, or in no orbital, as between the atoms. Most metals' empty p shells aren't projected on, so their neighbours' counts and shares take in part of that weight.", "The d shell of Sc is wide enough to take in part of the neighbours' states, so its weight in the filled states can be too high.", "These states are calculated without spin–orbit coupling, which would split At 6p.", "The remaining notes are on the crystal's structure and ground state.", "Nearly all the compounds of At from which the hull is built are copies of like elements' compounds, so a missing competing phase is likelier than usual.", "Spin–orbit coupling, left out unless a result names it, is strong in At. In our r²SCAN tests it raised four astatides' formation energies by 0.2 eV per At atom, lowered KAtF₄'s by as much, and narrowed the astatides' gaps by up to 0.9 eV."], "caution": "The crystal's structure or ground state is in some doubt; see the notes after the results.", "structure": {"cell": {"a": 18.808, "b": 3.945, "c": 10.588, "beta": 111.23}, "sites": [["Sc", "4i", 0.0717, 0, 0.2299], ["Sc", "4i", 0.4276, 0, 1.0315], ["At", "4i", 0.0787, 0, 0.7449], ["At", "4i", 0.2009, 0, 0.1354], ["At", "4i", 0.3592, 0, 0.5498]], "relaxed_in": "r²SCAN+rVV10", "starting_structure": "a guess, made by putting other elements into another crystal's structure, with its cell estimated from like compounds, by learned potentials and a fit to DFT's volumes"}, "values": {"filled_shells": {"Sc 3d": {"electrons_per_atom": 1.8, "centre_eV": -1.58, "lower_mark_eV": -5.1, "upper_mark_eV": -0.1}, "At 6p": {"electrons_per_atom": 5.3, "centre_eV": -3.48, "lower_mark_eV": -4.9, "upper_mark_eV": -2.1}}, "shares_within_0.3_eV_of_the_valence_band_top_percent": {"Sc 3d": 81, "At 6p": 7, "the rest": 12}, "shares_within_0.3_eV_of_the_conduction_band_bottom_percent": {"Sc 3d": 84, "At 6p": 9, "the rest": 7}, "shares_of_the_highest_filled_state_percent": {"Sc 3d": 88, "At 6p": 7, "the rest": 5}, "shares_of_the_lowest_empty_state_percent": {"Sc 3d": 84, "At 6p": 8, "the rest": 8}}, "ground_state": {"method": "r²SCAN+rVV10", "program": "our DFT code", "energy_above_hull_meV_per_atom": 0, "magnetic_order": "none"}, "notes_on_the_results": {"notes": ["The remaining notes are on the crystal's structure and ground state.", "The crystal's relaxation moved far from the starting structure.", "One compound that might be among its lowest competing phases, Sc₁₂At₂₅ (structure by analogy, space group P-1, with 74 atoms in its primitive cell), went uncalculated, so the energy above the hull may be too low.", "At its size, the gap in r²SCAN+rVV10 is typically 20 to 40% too narrow, by our tests, and can be under half the real one."]}, "run_times": {"this_property": ["Our DFT code, r²SCAN+rVV10 single point with density of states (10 atoms, 192 k-points, 1,350-point k-mesh for the density of states): 2.7 min on 16 vCPUs (Intel Xeon)."]}}